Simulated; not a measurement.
{"title": "Diffusion of Co through Pd₂Si, as an interstitial", "series": ["Co in silicides, between the sites", "Guests in Pd₂Si, between the sites"], "method": "Plane-wave PAW DFT in our DFT code, in a neutral periodic cell of the ideal crystal, of fixed size, at 0 K, with no zero-point energy or spin–orbit coupling. The learned potential PET-OMat-S 1.0 proposed starting structures, and gives none of the values. r²SCAN relaxed them with quicker settings: a 2×2×2 k-mesh, a smearing of 0.2 eV, coarser grids, larger cores for a host's late metals, and plane waves that fade out around 390 eV. r²SCAN's energies are single points at those structures, on a 6×6×5 mesh (interpolated from a coarser one) with that cutoff at 510 eV and a search for lower electronic and magnetic states, and are extrapolated from a smearing of 0.1 eV to none. PBEsol, RPBE and optB86b-vdW gave single points on the coarse mesh, with spin only where r²SCAN has moments and with those structures stretched to each one's own lattice, and take r²SCAN's correction for the mesh.", "search": "Since a low form had been set aside, a wider search let a displaced atom go about 5.5 Å from the guest, in place of 4.7. That one is kept. In it the potential found 13 forms and tried 55 paths between them. Over all the searches, r²SCAN made 30 relaxations, screened the saddles that could matter by single points, and made 18 climbing-image elastic bands, from bent starts. No saddle's vibrations were calculated. The search lets the guest push out a host atom that stays near, but adds no other defect to the ideal crystal. This is diffusion through the perfect lattice, while in a real film grain boundaries are often much faster.", "definitions": "The migration barrier is the highest saddle of the lowest path found on which the guest can travel without end, over the defect's lowest form. The highest saddle over the guest's own element is the solution energy plus the barrier. The guest comes from hexagonal close-packed Co, whose atoms' moments, in μB, are 1.8 in r²SCAN, 1.6 in PBEsol, 1.6 in RPBE and 1.6 in optB86b-vdW. A relaxation volume is by how much the defect would swell the crystal at a fixed shape (which the bulk modulus also assumes), and directions are on the conventional cell's three axes.", "known_errors": "Interstitials' barriers in compounds haven't been checked against measurements. In tests, a final mesh 1.6 times as dense moved 9 barriers by 0.01 eV on average (0.4% of their size, and 0.03 eV at most), and 21 vacancies' formation energies by 0.03 eV on average (1.4% of their size, and 0.13 eV at most). Cells of twice the size moved 14 barriers by 0.09 eV on average (3.0% of their size, and 0.39 eV at most), and 12 vacancies' formation energies by 0.07 eV on average (2.3% of their size, and 0.29 eV at most). VASP in our DFT code's place moved 7 barriers by 0.01 eV on average (0.3% of their size, and 0.02 eV at most), and 4 vacancies' formation energies by 0.01 eV on average (0.3% of their size, and 0.02 eV at most). The search can miss a lower path or form. Of 53 routes that a test searched again, twice as hard and with other potentials, 4 ended with a saddle or a resting form over 0.1 eV lower, and 2 with one that much higher, by up to 23% of the barrier. ", "doubts": ["Some of these results are doubtful; see the notes after them."], "host": {"name": "Pd₂Si", "structure": "Fe₂P type", "space_group": "P-62m (189)", "r²SCAN lattice constants, Å": [6.468, 6.468, 3.505], "r²SCAN bulk modulus, GPa": 194, "supercell": "108 sites, at least 11.2 Å from their images", "formation energy, eV per atom": {"r²SCAN": -0.69, "PBEsol": -0.76, "RPBE": -0.66, "optB86b-vdW": -0.67}, "r²SCAN mean Bader charges, e": {"Pd": -0.38, "Si": 0.77}, "r²SCAN chemical potentials, in eV from the pure elements'": {"Pd-rich": {"Pd": 0.0, "Si": -2.08}, "Si-rich": {"Pd": -1.04, "Si": 0.0}}}, "values": {"migration barrier, eV": {"r²SCAN": 1.84, "PBEsol": 1.87, "RPBE": 1.47, "optB86b-vdW": 1.67}, "solution energy, eV": {"r²SCAN": 0.8, "PBEsol": 1.25, "RPBE": 0.98, "optB86b-vdW": 1.16}, "highest saddle over the guest's own element, eV": {"r²SCAN": 2.65, "PBEsol": 3.12, "RPBE": 2.45, "optB86b-vdW": 2.84}, "directions": "That barrier is for travel in all three dimensions.", "agreement": "r²SCAN, PBEsol, RPBE and optB86b-vdW put the migration barrier from 1.47 to 1.87 eV, a spread of 22% of r²SCAN's value."}, "rates": {"about": "Each is log₁₀ of a rate in s⁻¹, as ν exp(−E/kT) with that functional's energy. ν is 2.2 THz, the frequency in a sine-shaped well of the limiting hop's r²SCAN height, length and mass. That leaves out the entropy and the number of equivalent hops, which can add two or more decades, and an error of 0.1 eV is 0.75 decades at 400 °C.", "one interstitial's passages over the highest saddle": {"100 °C": {"r²SCAN": -12.6, "PBEsol": -13.0, "RPBE": -7.5, "optB86b-vdW": -10.2}, "400 °C": {"r²SCAN": -1.5, "PBEsol": -1.7, "RPBE": 1.3, "optB86b-vdW": -0.2}, "800 °C": {"r²SCAN": 3.7, "PBEsol": 3.5, "RPBE": 5.4, "optB86b-vdW": 4.5}}}, "the lowest form, in r²SCAN": {"form": "The guest lies off the sites, 1.61 Å from the nearest. Empty or shared site: Si (1.6 Å from the guest). An atom of Si lies off the sites, 2.36 Å from the guest.", "guest's nearest atoms' distances, Å": {"Si": [2.36, 2.42], "Pd": [2.49, 2.49, 2.49, 2.81, 2.81, 2.81, 2.99, 2.99, 2.99]}, "guest's Bader charge, e": 0.24, "guest's Bader volume, Å³": 11.5, "guest's moment, μB": 1.86, "relaxation volume, Å³": 14.0, "atoms around the guest (x y z from it, Å)": "Si 0.00 0.00 -2.36; Si 0.00 0.00 2.42; Pd -1.72 1.79 0.15; Pd -0.68 -2.39 0.15; Pd 2.41 0.60 0.15; Pd 1.49 -1.76 -1.61; Pd -2.27 -0.40 -1.61; Pd 0.78 2.17 -1.61; Pd 1.50 -1.78 1.88; Pd -2.29 -0.41 1.88; Pd 0.79 2.19 1.88"}, "the highest saddle, in r²SCAN": {"on a hop in which": "an atom of Pd moves 2.59 Å, the guest moves 2.41 Å, an atom of Si moves 2.29 Å, an atom of Pd moves 2.01 Å, an atom of Si moves 1.56 Å and an atom of Si moves 1.14 Å", "guest's nearest atoms' distances, Å": {"Si": [2.34, 2.35], "Pd": [2.52, 2.68, 2.68, 2.72, 2.72, 2.79, 2.82]}, "guest's Bader charge, e": 0.23, "guest's Bader volume, Å³": 12.0, "guest's moment, μB": 1.73, "relaxation volume, Å³": 24.0, "atoms around the guest (x y z from it, Å)": "Si 0.99 0.24 -2.11; Si 0.95 0.23 2.14; Pd -2.37 0.24 0.83; Pd 0.24 -1.99 -1.78; Pd 0.23 -2.00 1.77; Pd -0.63 1.97 -1.77; Pd -0.55 2.02 1.74; Pd 2.40 -1.43 -0.06; Pd 1.66 2.27 -0.08; Si -2.21 -1.61 -1.75; Si -2.29 2.38 -0.07; Si -2.30 -1.85 1.80"}, "path": {"about": "Energies here are r²SCAN's with the quicker settings, over form A, which is the lowest with the final ones. These hops can be repeated without end, and each round advances the guest by 3.23 Å along [1 0 0] on average.", "forms": {"A": {"energy, eV": 0.0, "form": "The guest lies off the sites, 1.61 Å from the nearest. Empty or shared site: Si (1.6 Å from the guest). An atom of Si lies off the sites, 2.36 Å from the guest."}, "B": {"energy, eV": 0.26, "form": "The guest is on a site of Si, 0.21 Å from its centre. Empty or shared sites: Si (3.3 Å from the guest), Si (3.7 Å from the guest), Si (6.8 Å from the guest). An atom of Si (2.4 Å from the guest) lies off the sites, 2.42 Å from an atom of Pd. An atom of Si (2.5 Å from the guest) lies off the sites, 2.35 Å from an atom of Pd. An atom of Si (5.4 Å from the guest) lies off the sites, 2.33 Å from an atom of Pd. An atom of Si (5.5 Å from the guest) lies off the sites, 2.35 Å from an atom of Pd."}, "C": {"energy, eV": 0.27, "form": "The guest is on a site of Pd, 0.1 Å from its centre. Empty or shared site: Pd (6.0 Å from the guest). An atom of Pd (4.5 Å from the guest) lies off the sites, 2.39 Å from an atom of Si. An atom of Pd (5.3 Å from the guest) lies off the sites, 2.36 Å from an atom of Si."}, "D": {"energy, eV": 0.6, "form": "The guest is on a site of Pd, 0.09 Å from its centre. Empty or shared sites: Pd (2.9 Å from the guest), Si (4.3 Å from the guest). An atom of Pd (3.0 Å from the guest) lies off the sites, 2.37 Å from an atom of Si. An atom of Pd (3.3 Å from the guest) lies off the sites, 2.35 Å from an atom of Si. An atom of Si (4.9 Å from the guest) lies off the sites, 2.4 Å from an atom of Pd."}}, "hops": [{"from": "A", "to": "B", "in which": "an atom of Si moves 1.59 Å, an atom of Si moves 1.48 Å, the guest moves 1.4 Å, an atom of Si moves 1.38 Å and an atom of Si moves 1.3 Å", "top, eV": 0.37}, {"from": "B", "to": "C", "in which": "an atom of Pd moves 2.59 Å, the guest moves 2.41 Å, an atom of Si moves 2.29 Å, an atom of Pd moves 2.01 Å, an atom of Si moves 1.56 Å and an atom of Si moves 1.14 Å", "top, eV": 1.93}, {"from": "C", "to": "D", "in which": "an atom of Pd moves 1.33 Å and an atom of Pd moves 1.33 Å", "top, eV": 0.63}, {"from": "D", "to": "D", "in which": "an atom of Pd moves 1.37 Å and an atom of Pd moves 1.37 Å", "top, eV": 0.83}, {"from": "D", "to": "C", "in which": "an atom of Pd moves 1.33 Å and an atom of Pd moves 1.33 Å", "top, eV": 0.63}, {"from": "C", "to": "B", "in which": "an atom of Pd moves 2.59 Å, the guest moves 2.41 Å, an atom of Si moves 2.29 Å, an atom of Pd moves 2.01 Å, an atom of Si moves 1.56 Å and an atom of Si moves 1.14 Å", "top, eV": 1.93}, {"from": "B", "to": "A", "in which": "an atom of Si moves 1.59 Å, an atom of Si moves 1.48 Å, the guest moves 1.4 Å, an atom of Si moves 1.38 Å and an atom of Si moves 1.3 Å", "top, eV": 0.37}]}, "notes_on_the_results": {"doubts": ["With the highest saddle the whole cell distorts (its far half by 0.25 Å), so that energy may depend much on the cell's size."]}, "run_times": ["r²SCAN relaxation of the perfect supercell, in our DFT code (108 atoms): 83 s on 16 vCPUs (AMD EPYC).", "r²SCAN single points at the full cutoff, on the fine mesh with a search for lower electronic states, and on the coarse mesh, in our DFT code, 3 runs (108 to 109 atoms): 33 to 63 s each on one H100.", "single points in PBEsol, RPBE, optB86b-vdW, in our DFT code, 2 runs (108 to 109 atoms): 16 to 54 s each on one H100.", "relaxations of a reference crystal or molecule in each functional, in our DFT code, 8 runs (1 to 9 atoms): 6 to 66 s each on 8 vCPUs (AMD EPYC, AMD EPYC 9755, Intel Xeon).", "a search for forms and paths with the learned potential PET-OMat-S 1.0, which only proposes structures, 2 runs (109 atoms): 1,246 to 1,304 s each on 8 vCPUs (AMD EPYC).", "a stretch of the search for the lowest path, which is many r²SCAN relaxations and elastic bands, in our DFT code, 2 runs (109 atoms): 1,238 to 1,318 s each on one H100."]}